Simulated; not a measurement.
{"formula": "YZrRh2", "space_group": "P4/mmm", "property": "orbital make-up of the electronic states", "method": {"name": "r²SCAN, with Löwdin's projections of the states", "program": "our DFT code", "known_error": "In our tests on 61 crystals, our DFT code and VASP agreed within 0.05 eV on a centre and 1 point on a share nine times in ten, but another choice of orbitals often changes a share by 10 to 60% of itself, and typically moves a centre by 0.1 eV, or by 0.3 for an early metal's d and 0.7 for a metal's p."}, "notes": ["Our DFT code projects the states on free atoms' orbitals, made orthogonal by Löwdin's method, and our own script averages over energy, so counts and shares are approximate.", "A shell's centre is the mean energy of the middle 80% of its filled states, over all its element's atoms, and its marks are the means around their 10% and 90% points. Its count includes its share of the bonds, so a formally empty shell has one too.", "Energies are from the Fermi level, and states are counted down to −12 eV, or −17 for Y 4d and Zr 4d. A shell may have gaps between its marks, so its centre is a mean and needn't be a level. Weight in a distant band can pull a mark far out, and the centre too.", "Densities of states are of both spins, and are converged to about 5%, except beside narrow peaks and in dips. Those at the Fermi level are averaged over about 0.1 eV, so beside a steep edge they take in its tail.", "The rest of the states lies in shells that aren't named, such as most elements' outer s, or in no orbital, as between the atoms. Most metals' empty p shells aren't projected on, so their neighbours' counts and shares take in part of that weight.", "The d shell of Y is wide enough to take in part of the neighbours' states, so its weight in the filled states and at the Fermi level can be too high."], "structure": {"cell": {"a": 3.298, "c": 6.954}, "sites": [["Y", "1a", 0, 0, 0], ["Zr", "1b", 0, 0, 0.5], ["Rh", "2h", 0.5, 0.5, 0.2772]], "relaxed_in": "r²SCAN", "starting_structure": "a guess, made by putting other elements into a known structure and scaling its cell"}, "values": {"filled_shells": {"Y 4d": {"electrons_per_atom": 2.0, "centre_eV": -2.62, "lower_mark_eV": -4.3, "upper_mark_eV": -0.6}, "Zr 4d": {"electrons_per_atom": 2.8, "centre_eV": -3.18, "lower_mark_eV": -4.5, "upper_mark_eV": -0.8}, "Rh 4d": {"electrons_per_atom": 8.4, "centre_eV": -2.93, "lower_mark_eV": -4.2, "upper_mark_eV": -1.6}}, "states_at_the_fermi_level_per_eV_per_atom": 0.69, "mean_states_per_eV_per_atom_in_ranges_from_the_fermi_level": {"−1.5 to 0 eV": 0.45, "−0.3 to 0 eV": 0.57, "0 to 0.3 eV": 0.76, "0 to 1.5 eV": 0.98}, "shares_at_the_fermi_level_percent": {"Rh 4d": 39, "Zr 4d": 25, "Y 4d": 21, "the rest": 15}, "states_at_the_fermi_level_per_eV_per_atom_of_its_element": {"Y 4d": 0.59, "Zr 4d": 0.69, "Rh 4d": 0.54}}, "ground_state": {"method": "r²SCAN", "program": "our DFT code", "energy_above_hull_meV_per_atom": 16, "magnetic_order": "none"}, "notes_on_the_results": {"notes": ["Within 1.5 eV of the Fermi level the density of states, per eV and atom and averaged over about 0.1 eV, is highest (1.29) at +1.35 eV. Within 1.5 eV of the Fermi level it is lowest (0.34) at −0.80 eV."]}, "run_times": {"this_property": ["Our DFT code, r²SCAN single point with density of states (4 atoms, 605 k-points, 4,000-point k-mesh for the density of states): 24 s on 4 vCPUs (AMD EPYC)."]}}